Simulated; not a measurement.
{"material": "P-4m2 AlInP₂(100) [zincblende (110)] on R-3c AlF₃(10-14)", "family": "junctions of semiconductors and insulators", "design": {"substrate": "AlF3", "film": "AlInP2", "fit": 1}, "method": "One abrupt interface between two stoichiometric slabs in vacuum, at 0 K, with the film strained to the substrate. Indices are on the axes of each space group's standard setting. Each crystal was relaxed beforehand in r²SCAN+rVV10 in VASP. The learned potential PET-MAD ranked its faces and endings, and with D3 chose the arrangement, and but for magnetic metals and some other magnets set the film's thinning and inner displacements and each slab's far face, which DFT holds as they are. r²SCAN+rVV10 in our DFT code (PAW, 480 eV, dipole correction) relaxed up to 6 Å on each side of the interface, and the same atoms of each slab alone, for up to three pairs of endings. The values are those of the pair with the highest work of separation less the cost of its two cuts, which is the potential's less what the bare slabs gain in DFT. Band edges are those of the unstrained bulk crystals in HSE06, plus any spin–orbit shift from r²SCAN in VASP, lined up by the atoms' potentials in each slab's middle, and followed to the interface along any field there.", "check_against_measurements": {"summary": "The valence offsets were compared with published measurements on 103 pairs, whatever face was measured, and the conduction offsets on 40, many of them derived from measured gaps. They were 0.91 and 0.93 eV off (root mean square). Half of the valence offsets were within 0.38 eV, but 19 missed by over 1 eV, and the worst by 3.9 eV. Sorted afterwards, those with a face that is said to be made neutral by a partly filled plane, or with a warning of a field, did no better than predicting no change, and those with a gap of over 6 eV were about 1.2 eV off. The work and the dipole are unchecked. About a fifth of the library was added after this comparison: most of its magnets, ordered alloys and semimetals, every crystal of over 24 atoms, and those with Pr, Nd or a noble gas.", "properties": {"valence offset": {"bar": "missed, with a mean error in a change of 0.92 eV, against a bar of 0.35 and 1.76 for predicting no change", "least_change_taken_as_resolved": "0.95 eV"}, "conduction offset": {"bar": "missed, with a mean error in a change of 0.70 eV, against a bar of 0.35 and 1.42 for predicting no change", "least_change_taken_as_resolved": "0.95 eV"}}}, "known_limit": "Our DFT code often warns that a k-mesh, which is shifted off Γ, lacks the crystal's symmetry. For 107 bulk crystals with that warning, the HSE06 gaps were within 0.1 eV of VASP's. Its effect on the slabs is untested.", "warnings": ["Under this face, AlInP₂'s ordered cell has planes with unlike shares of In and Al, where a random alloy's are alike. So its bare levels and the values belong to this ordering and ending, and needn't be the alloy's.", "AlInP₂ is a small ordered cell, which stands for a crystal whose mixed atoms are usually disordered. Its gap and band edges may differ from a random one's by a few tenths of an eV.", "Nothing tests how far the two crystals would react in time, or whether this interface could be grown. Other faces, endings or oxygen contents can give very different values."], "caution": "Some of these results are doubtful; see the notes after them.", "substrate": {"formula": "AlF3", "space_group": "R-3c", "lattice_lengths_A": [4.795, 4.795, 12.48], "face": "(10-14)", "cells_in_the_ending": 1, "outer_planes_before_relaxing": "F₂, Al₂F₂ at 1.0 Å, F₂ at 2.0 Å, F₂ at 2.5 Å", "on_the_relaxed_bare_face": "each element's outermost atom lies at a depth of 0.0 Å for F and 1.4 Å for Al", "hse06_gap_eV": 10.75, "r2scan_rvv10_gap_without_spin_orbit_coupling_eV": 9.22, "spin_orbit_coupling_included": false, "bare_ionisation_energy_eV": 14.01, "bare_electron_affinity_eV": 3.26}, "film": {"formula": "AlInP2", "space_group": "P-4m2", "lattice_lengths_A": [4.0, 4.0, 5.688], "face": "(100)", "cells_in_the_ending": 1, "outer_planes_before_relaxing": "AlP, InP at 2.0 Å", "on_the_relaxed_bare_face": "each element's outermost atom lies at a depth of 0.0 Å for P, 0.7 Å for Al and 2.2 Å for In", "note": "The lattice lengths are the unstrained crystal's, and the bare levels the strained film's.", "hse06_gap_eV": 2.19, "r2scan_rvv10_gap_without_spin_orbit_coupling_eV": 1.84, "spin_orbit_coupling_included": true, "bare_ionisation_energy_eV": 5.89, "bare_electron_affinity_eV": 3.7}, "fit": "3 cells of AlInP₂(100) on 2 of AlF₃(10-14), with [011] along [20-2-1], in 66.4 Å² and 188 atoms; the film is strained by −0.4% and −2.3% in the plane and +1.1% along its normal", "values": {"valence_offset_eV": 6.63, "conduction_offset_eV": -1.93, "work_of_separation_J_per_m2": 1.05, "shortest_distance_across_A": 1.8, "interface_dipole_eV": -1.49, "alignment": "straddling (type I), with the lower conduction edge in AlInP₂ and the higher valence edge in AlInP₂"}, "standard_errors": {"valence_offset_eV": 0.01, "conduction_offset_eV": 0.01, "interface_dipole_eV": 0.03}, "definitions": {"valence_offset_eV": "The film's valence edge less the substrate's.", "conduction_offset_eV": "The film's conduction edge less the substrate's.", "work_of_separation_J_per_m2": "The energy to part the interface into two relaxed slabs, with the film still strained.", "shortest_distance_across_A": "The shortest distance between an atom of the substrate and one of the film.", "interface_dipole_eV": "How far joining raises the film's levels against the substrate's, from where a common vacuum level puts them.", "standard_errors": "Rough allowances for tied endings, a field in a slab, charge in r²SCAN's bands or a semimetal's gap on the k-mesh. They aren't statistical, and leave out the method's own error."}, "search": ["the learned potential PET-MAD, with D3's dispersion, relaxed 128 placings of 6 pairs of endings, and has a work of separation of 1.08 J/m² for this one", "AlF₃ ends, before relaxing and in one cell of its face, in F₂, Al₂F₂ at 1.0 Å, F₂ at 2.0 Å, F₂ at 2.5 Å", "AlInP₂ ends, before relaxing and in one cell of its face, in AlP, InP at 2.0 Å", "AlInP₂'s indices are on its ordered cell's axes, and its (100) is the (110) face of its parent zincblende"], "other_endings": ["in the same DFT with AlF₃ ending in F, F at 0.5 Å, Al₂F₂ at 1.5 Å, F₂ at 2.5 Å (the cut goes through a plane of F₂, and leaves it partly filled, with F), which ranks 0.02 J/m² behind: valence offset +6.61 eV, conduction offset −1.95 eV, dipole −1.55 eV and work of separation 1.05 J/m², with a bare ionisation energy of 14.05 eV for AlF₃ and Al–F nearest across (its joined cell's furthest atom, of F, moved 2.61 Å; less sure, for a rearranged joined cell and a rearranged bare slab)", "in the same DFT with AlF₃ ending in F₂, Al₂F₂ at 1.5 Å, F₂ at 2.5 Å, F₂ at 3.0 Å, which ranks 0.20 J/m² behind: valence offset +6.90 eV, conduction offset −1.66 eV, dipole −1.28 eV and work of separation 0.86 J/m², with a bare ionisation energy of 14.07 eV for AlF₃ and Al–F nearest across (its joined cell's furthest atom, of F, moved 1.07 Å; less sure, for a rearranged bare slab)", "another pair of endings ties with the first, in this ranking or in the potential's alone, so its values could have come first"], "bonding": "shortest distance across 1.80 Å (Al–F, the film's atom first); contacts within 1.17 times their covalent radii and 0.7 Å of both atoms' shortest: Al–F 4.5 per nm² at 1.80–1.90 Å, P–Al 3.0 per nm² at 2.47–2.51 Å", "structure": {"cell_A": [[0.0, 6.925, 0.0], [-9.59, 0.0, 0.0], [0.0, 0.0, 53.76]], "symbols": "F F Al Al F F F F F F Al Al F F F F F F Al Al F F F F F F Al Al F F F F F F Al Al F F F F F F Al Al F F F F F F Al Al F F F F F F Al Al F F F F F F Al Al F F F F F F Al Al F F F F F F Al Al F F F F F F Al Al F F F F F F Al Al F F F F F F Al Al F F F F F F Al Al F F F F F F Al Al F F F F In P Al P In P Al P In P Al P In P Al P In P Al P In P Al P In P Al P In P Al P In P Al P In P Al P In P Al P In P Al P In P Al P In P Al P In P Al P", "substrate_atoms": 128, "positions_from_the_learned_potential_A": [[-1.68, 4.71, 7.01], [-3.16, 1.26, 7.03], [-2.44, 1.04, 8.5], [-2.36, 4.5, 8.5], [-1.9, 2.76, 8.6], [-2.89, 6.22, 8.6], [-3.87, 4.08, 9.36], [-0.92, 0.62, 9.36], [-3.39, 1.33, 9.97], [-1.4, 4.8, 9.96], [-9.57, 4.33, 10.93], [-0.02, 0.87, 10.93], [-4.29, 6.07, 10.95], [-0.5, 2.61, 10.95], [-1.47, 0.45, 11.89], [-3.32, 3.91, 11.89], [-0.93, 4.59, 12.44], [-3.86, 1.13, 12.44], [-2.4, 0.71, 13.42], [-2.4, 4.18, 13.42], [-1.91, 2.44, 13.42], [-2.88, 5.91, 13.42], [-3.84, 3.77, 14.42], [-0.96, 0.31, 14.42], [-3.35, 0.98, 14.92], [-1.44, 4.44, 14.92], [0.0, 4.03, 15.92], [-0.0, 0.57, 15.92], [-4.31, 5.76, 15.92], [-0.48, 2.3, 15.92], [-1.44, 0.16, 16.91], [-3.35, 3.63, 16.91], [-0.96, 4.3, 17.41], [-3.84, 0.83, 17.41], [-2.4, 0.43, 18.41], [-2.4, 3.89, 18.41], [-1.91, 2.16, 18.41], [-2.88, 5.62, 18.41], [-3.84, 3.48, 19.4], [-0.96, 0.02, 19.4], [-3.35, 0.69, 19.91], [-1.44, 4.15, 19.91], [0.0, 3.75, 20.9], [-0.0, 0.29, 20.9], [-4.31, 5.48, 20.9], [-0.48, 2.02, 20.9], [-1.47, 6.79, 21.84], [-3.35, 3.33, 21.9], [-0.94, 4.02, 22.44], [-3.84, 0.55, 22.43], [-2.35, 0.14, 23.36], [-2.42, 3.61, 23.37], [-1.89, 1.88, 23.36], [-2.89, 5.35, 23.42], [-3.85, 3.32, 24.42], [-0.87, 6.56, 24.24], [-3.24, 0.52, 24.91], [-1.48, 3.75, 24.92], [-0.06, 3.23, 25.75], [-4.69, 0.23, 25.82], [-4.38, 5.44, 25.87], [-0.53, 1.51, 25.84], [-1.59, 6.02, 26.56], [-3.18, 3.75, 26.87], [-6.47, 4.71, 7.01], [-7.95, 1.26, 7.03], [-7.24, 1.04, 8.5], [-7.15, 4.5, 8.5], [-6.69, 2.76, 8.6], [-7.68, 6.22, 8.6], [-8.67, 4.08, 9.36], [-5.72, 0.62, 9.36], [-8.19, 1.33, 9.97], [-6.2, 4.8, 9.96], [-4.77, 4.33, 10.93], [-4.82, 0.87, 10.93], [-9.09, 6.07, 10.95], [-5.3, 2.61, 10.95], [-6.27, 0.45, 11.89], [-8.12, 3.91, 11.89], [-5.73, 4.59, 12.44], [-8.66, 1.13, 12.44], [-7.19, 0.71, 13.42], [-7.19, 4.18, 13.42], [-6.71, 2.44, 13.42], [-7.68, 5.91, 13.42], [-8.63, 3.77, 14.42], [-5.75, 0.31, 14.42], [-8.15, 0.98, 14.92], [-6.24, 4.44, 14.92], [-4.8, 4.03, 15.92], [-4.8, 0.57, 15.92], [-9.11, 5.76, 15.92], [-5.28, 2.3, 15.92], [-6.24, 0.16, 16.91], [-8.15, 3.63, 16.91], [-5.75, 4.3, 17.41], [-8.63, 0.83, 17.41], [-7.19, 0.43, 18.41], [-7.19, 3.89, 18.41], [-6.71, 2.16, 18.41], [-7.68, 5.62, 18.41], [-8.63, 3.48, 19.4], [-5.75, 0.02, 19.4], [-8.15, 0.69, 19.91], [-6.24, 4.15, 19.91], [-4.8, 3.75, 20.9], [-4.8, 0.29, 20.9], [-9.11, 5.48, 20.9], [-5.28, 2.02, 20.9], [-6.23, 6.79, 21.96], [-8.15, 3.33, 21.93], [-5.72, 4.01, 22.44], [-8.66, 0.55, 22.44], [-7.24, 0.13, 23.44], [-7.16, 3.58, 23.4], [-6.68, 1.86, 23.43], [-7.67, 5.3, 23.43], [-8.57, 2.96, 24.41], [-5.78, 6.8, 24.49], [-8.16, 0.24, 25.02], [-6.26, 3.91, 24.97], [-4.77, 3.7, 25.96], [-0.12, 6.58, 25.91], [-9.02, 4.88, 25.79], [-5.05, 1.93, 25.99], [-5.72, 0.05, 27.26], [-9.44, 3.07, 27.5], [-3.59, 0.11, 46.16], [-2.78, 4.79, 46.75], [-3.38, 3.91, 44.63], [-2.53, 1.7, 44.57], [-3.36, 0.44, 42.52], [-2.67, 4.94, 42.57], [-3.36, 3.93, 40.53], [-2.51, 1.72, 40.53], [-3.36, 0.47, 38.51], [-2.66, 4.97, 38.51], [-3.36, 3.93, 36.49], [-2.51, 1.72, 36.49], [-3.36, 0.47, 34.47], [-2.66, 4.97, 34.47], [-3.35, 3.9, 32.45], [-2.52, 1.69, 32.47], [-3.34, 0.37, 30.47], [-2.62, 4.9, 30.42], [-3.47, 3.57, 28.66], [-2.64, 1.43, 28.38], [-6.78, 2.42, 46.16], [-5.97, 0.17, 46.75], [-6.57, 6.22, 44.63], [-5.73, 4.01, 44.57], [-6.55, 2.75, 42.52], [-5.87, 0.32, 42.57], [-6.56, 6.24, 40.53], [-5.71, 4.03, 40.53], [-6.55, 2.78, 38.51], [-5.86, 0.36, 38.51], [-6.56, 6.24, 36.49], [-5.71, 4.03, 36.49], [-6.55, 2.78, 34.47], [-5.86, 0.36, 34.47], [-6.6, 6.21, 32.49], [-5.72, 4.0, 32.4], [-6.59, 2.72, 30.34], [-5.83, 0.34, 30.55], [-6.54, 6.17, 28.63], [-5.78, 3.97, 28.27], [-0.39, 4.73, 46.16], [-9.17, 2.48, 46.75], [-0.18, 1.61, 44.63], [-8.92, 6.32, 44.57], [-0.16, 5.06, 42.52], [-9.06, 2.63, 42.57], [-0.17, 1.63, 40.53], [-8.91, 6.34, 40.53], [-0.16, 5.09, 38.51], [-9.06, 2.67, 38.51], [-0.17, 1.63, 36.49], [-8.91, 6.34, 36.49], [-0.16, 5.09, 34.47], [-9.06, 2.67, 34.47], [-0.18, 1.65, 32.48], [-8.95, 6.36, 32.41], [-0.14, 5.25, 30.23], [-9.07, 2.82, 30.57], [-0.36, 1.74, 28.72], [-8.8, 6.65, 28.25]], "relaxed_positions_A": [[-1.68, 4.71, 7.01], [-3.16, 1.26, 7.03], [-2.44, 1.04, 8.5], [-2.36, 4.5, 8.5], [-1.9, 2.76, 8.6], [-2.89, 6.22, 8.6], [-3.87, 4.08, 9.36], [-0.92, 0.62, 9.36], [-3.39, 1.33, 9.97], [-1.4, 4.8, 9.96], [-9.57, 4.33, 10.93], [-0.02, 0.87, 10.93], [-4.29, 6.07, 10.95], [-0.5, 2.61, 10.95], [-1.47, 0.45, 11.89], [-3.32, 3.91, 11.89], [-0.93, 4.59, 12.44], [-3.86, 1.13, 12.44], [-2.4, 0.71, 13.42], [-2.4, 4.18, 13.42], [-1.91, 2.44, 13.42], [-2.88, 5.91, 13.42], [-3.84, 3.77, 14.42], [-0.96, 0.31, 14.42], [-3.35, 0.98, 14.92], [-1.44, 4.44, 14.92], [0.0, 4.03, 15.92], [0.0, 0.57, 15.92], [-4.31, 5.76, 15.92], [-0.48, 2.3, 15.92], [-1.44, 0.16, 16.91], [-3.35, 3.63, 16.91], [-0.96, 4.3, 17.41], [-3.84, 0.83, 17.41], [-2.4, 0.43, 18.41], [-2.4, 3.89, 18.41], [-1.91, 2.16, 18.41], [-2.88, 5.62, 18.41], [-3.84, 3.48, 19.4], [-0.96, 0.02, 19.4], [-3.35, 0.69, 19.91], [-1.44, 4.15, 19.91], [0.0, 3.75, 20.9], [0.0, 0.29, 20.9], [-4.31, 5.48, 20.9], [-0.48, 2.02, 20.9], [-1.47, 6.8, 21.83], [-3.35, 3.33, 21.88], [-0.96, 4.03, 22.41], [-3.83, 0.55, 22.4], [-2.34, 0.14, 23.36], [-2.43, 3.62, 23.37], [-1.9, 1.89, 23.34], [-2.89, 5.36, 23.39], [-3.85, 3.34, 24.41], [-0.86, 6.57, 24.21], [-3.24, 0.52, 24.88], [-1.48, 3.75, 24.9], [-0.07, 3.23, 25.74], [-4.66, 0.25, 25.86], [-4.38, 5.46, 25.85], [-0.53, 1.51, 25.79], [-1.63, 6.01, 26.49], [-3.2, 3.74, 26.88], [-6.47, 4.71, 7.01], [-7.95, 1.26, 7.03], [-7.24, 1.04, 8.5], [-7.15, 4.5, 8.5], [-6.69, 2.76, 8.6], [-7.68, 6.22, 8.6], [-8.67, 4.08, 9.36], [-5.72, 0.62, 9.36], [-8.19, 1.33, 9.97], [-6.2, 4.8, 9.96], [-4.77, 4.33, 10.93], [-4.82, 0.87, 10.93], [-9.09, 6.07, 10.95], [-5.3, 2.61, 10.95], [-6.27, 0.45, 11.89], [-8.12, 3.91, 11.89], [-5.73, 4.59, 12.44], [-8.66, 1.13, 12.44], [-7.19, 0.71, 13.42], [-7.19, 4.18, 13.42], [-6.71, 2.44, 13.42], [-7.68, 5.91, 13.42], [-8.63, 3.77, 14.42], [-5.75, 0.31, 14.42], [-8.15, 0.98, 14.92], [-6.24, 4.44, 14.92], [-4.8, 4.03, 15.92], [-4.8, 0.57, 15.92], [-9.11, 5.76, 15.92], [-5.28, 2.3, 15.92], [-6.24, 0.16, 16.91], [-8.15, 3.63, 16.91], [-5.75, 4.3, 17.41], [-8.63, 0.83, 17.41], [-7.19, 0.43, 18.41], [-7.19, 3.89, 18.41], [-6.71, 2.16, 18.41], [-7.68, 5.62, 18.41], [-8.63, 3.48, 19.4], [-5.75, 0.02, 19.4], [-8.15, 0.69, 19.91], [-6.24, 4.15, 19.91], [-4.8, 3.75, 20.9], [-4.8, 0.29, 20.9], [-9.11, 5.48, 20.9], [-5.28, 2.02, 20.9], [-6.22, 6.8, 21.96], [-8.15, 3.34, 21.92], [-5.73, 4.01, 22.41], [-8.64, 0.55, 22.42], [-7.23, 0.14, 23.46], [-7.16, 3.58, 23.41], [-6.68, 1.86, 23.4], [-7.66, 5.3, 23.4], [-8.56, 2.96, 24.4], [-5.77, 6.84, 24.5], [-8.18, 0.25, 25.0], [-6.25, 3.91, 24.93], [-4.77, 3.72, 25.96], [-0.14, 6.58, 25.92], [-9.03, 4.88, 25.77], [-5.05, 1.95, 25.96], [-5.74, 0.07, 27.25], [-9.52, 3.08, 27.48], [-3.63, 0.08, 46.16], [-2.82, 4.76, 46.75], [-3.42, 3.89, 44.63], [-2.57, 1.67, 44.57], [-3.4, 0.42, 42.52], [-2.71, 4.91, 42.57], [-3.41, 3.91, 40.53], [-2.56, 1.69, 40.53], [-3.4, 0.44, 38.51], [-2.71, 4.95, 38.51], [-3.41, 3.91, 36.49], [-2.56, 1.69, 36.49], [-3.4, 0.44, 34.47], [-2.71, 4.95, 34.47], [-3.4, 3.88, 32.45], [-2.57, 1.66, 32.45], [-3.39, 0.35, 30.45], [-2.67, 4.86, 30.41], [-3.53, 3.53, 28.66], [-2.72, 1.36, 28.3], [-6.83, 2.39, 46.16], [-6.02, 0.14, 46.75], [-6.62, 6.19, 44.63], [-5.77, 3.98, 44.57], [-6.6, 2.72, 42.52], [-5.91, 0.29, 42.57], [-6.6, 6.21, 40.53], [-5.75, 4.0, 40.53], [-6.6, 2.75, 38.51], [-5.9, 0.33, 38.51], [-6.6, 6.21, 36.49], [-5.75, 4.0, 36.49], [-6.6, 2.75, 34.47], [-5.9, 0.33, 34.47], [-6.65, 6.18, 32.49], [-5.77, 3.98, 32.39], [-6.63, 2.71, 30.32], [-5.89, 0.32, 30.54], [-6.58, 6.16, 28.6], [-5.85, 3.95, 28.22], [-0.43, 4.7, 46.16], [-9.21, 2.45, 46.75], [-0.22, 1.58, 44.63], [-8.97, 6.29, 44.57], [-0.2, 5.03, 42.52], [-9.11, 2.6, 42.57], [-0.21, 1.6, 40.53], [-8.95, 6.31, 40.53], [-0.2, 5.06, 38.51], [-9.1, 2.64, 38.51], [-0.21, 1.6, 36.49], [-8.95, 6.31, 36.49], [-0.2, 5.06, 34.47], [-9.1, 2.64, 34.47], [-0.23, 1.63, 32.49], [-9.01, 6.33, 32.39], [-0.18, 5.24, 30.21], [-9.12, 2.81, 30.55], [-0.43, 1.72, 28.71], [-8.84, 6.66, 28.22]], "largest_force_eV_per_A": 0.096}, "notes_on_the_results": {"warnings": ["The joined cell has rearranged, moving an atom of F in AlF₃ by 1.5 Å, and another search could end elsewhere."]}, "run_times": ["structure search with the learned potential PET-MAD and D3 (188 atoms): 1,068 s on 16 vCPUs (Intel Xeon).", "r²SCAN+rVV10 potentials and edges of a bulk crystal in our DFT code, 2 runs (4 to 8 atoms): 5 to 9 s each on 16 vCPUs (AMD EPYC).", "HSE06 band edges of a bulk crystal in our DFT code, 2 runs (4 to 8 atoms): 7 to 10 s each on 16 vCPUs (AMD EPYC, Intel Xeon).", "r²SCAN+rVV10 relaxation of a slab in our DFT code, 7 runs (60 to 188 atoms): 27 to 595 s each on 16 vCPUs (AMD EPYC).", "r²SCAN+rVV10 single point of a slab in our DFT code, 7 runs (60 to 188 atoms): 29 to 196 s each on 16 vCPUs (AMD EPYC)."]}